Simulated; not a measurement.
{"series": "Paramagnetic defects on a site of O in Hf₀.₅Zr₀.₅O₂ in hafnia's polar orthorhombic form, with Hf and Zr in alternate (001) planes, at the charge +3", "what_changes": "what is there (a small v is a vacancy)", "about": "These values are gathered from the members' own records, and the series may have further members that aren't given here. A pair of members is compared in the methods that have both. The methods disagree on it if two put it in opposite orders, each by more than any stated margin, and it's otherwise too close to tell if one is within that margin. Signs are counted likewise. A percentage is null where the mean size is within the margin. Agreement between methods doesn't show that they're right.", "quantities": [{"quantity": "the principal hyperfine coupling of ¹⁷⁷Hf, for the shell and along the axis where it's largest in HSE06, in MHz", "methods_and_checks": ["These are calculated by DFT in VASP, in HSE06, a dielectric-dependent PBE0, r²SCAN and PBEsol, all at HSE06's static structure, with no spin–orbit coupling. Even in the hybrids, a small isotropic part can be off by tens of per cent or more for that reason, as each record's tests on radicals show. Each cell has one k-point. For the same spin density a coupling goes as 1/S. Against measured couplings, HSE06's median error in size was 7% for nuclei other than transition-metal guests' own, which passed our check, and 39% for those, which missed it: d³ and d⁵ ions were too small, and the d⁷ and d⁸ ions of Co, Ni and Cu too large."], "members": [{"member": "C_O, S = 1/2", "note": "on site 4 of O's 4 kinds (2 Hf and 2 Zr at a mean 2.19 Å in the crystal); a small coupling of Zr is rough", "HSE06": 63.0, "DD-PBE0": 62.3, "r²SCAN": 58.1}, {"member": "S_O, S = 1/2", "note": "on site 2 of O's 4 kinds (2 Hf and 1 Zr at a mean 2.11 Å in the crystal); a small coupling of Zr is rough; never the lowest charge", "HSE06": 118.0, "DD-PBE0": 117.0, "r²SCAN": 118.0, "PBEsol": 113.0}]}, {"quantity": "the principal hyperfine coupling of ¹⁷O, for the shell and along the axis where it's largest in HSE06, in MHz", "methods_and_checks": ["These are calculated by DFT in VASP, in HSE06, a dielectric-dependent PBE0, r²SCAN and PBEsol, all at HSE06's static structure, with no spin–orbit coupling. Even in the hybrids, a small isotropic part can be off by tens of per cent or more for that reason, as each record's tests on radicals show. Each cell has one k-point. For the same spin density a coupling goes as 1/S. Against measured couplings, HSE06's median error in size was 7% for nuclei other than transition-metal guests' own, which passed our check, and 39% for those, which missed it: d³ and d⁵ ions were too small, and the d⁷ and d⁸ ions of Co, Ni and Cu too large."], "members": [{"member": "C_O, S = 1/2", "note": "on site 4 of O's 4 kinds (2 Hf and 2 Zr at a mean 2.19 Å in the crystal); a small coupling of Zr is rough", "HSE06": -40.5, "DD-PBE0": -39.4, "r²SCAN": -46.7, "PBEsol": -32.5}, {"member": "S_O, S = 1/2", "note": "on site 2 of O's 4 kinds (2 Hf and 1 Zr at a mean 2.11 Å in the crystal); a small coupling of Zr is rough; never the lowest charge", "HSE06": -191.0, "DD-PBE0": -184.0, "r²SCAN": -197.0, "PBEsol": -151.0}], "agreement": {"margin": 1.0, "all methods": {"on_each_member's_sign": {"agree": 2, "disagree": 0}, "on_each_pair's_order": {"agree": 1, "disagree": 0}}, "DD-PBE0 against HSE06": {"on_each_member's_sign": {"agree": 2, "disagree": 0}, "on_each_pair's_order": {"agree": 1, "disagree": 0}, "mean_difference": 4.05, "mean_absolute_difference_as_percent_of_the_mean_size": 3.5, "mean_absolute_difference_in_changes_between_members_as_percent_of_their_mean_size": 3.9}, "r²SCAN against HSE06": {"on_each_member's_sign": {"agree": 2, "disagree": 0}, "on_each_pair's_order": {"agree": 1, "disagree": 0}, "mean_difference": -6.1, "mean_absolute_difference_as_percent_of_the_mean_size": 5.3, "mean_absolute_difference_in_changes_between_members_as_percent_of_their_mean_size": 0.1}, "PBEsol against HSE06": {"on_each_member's_sign": {"agree": 2, "disagree": 0}, "on_each_pair's_order": {"agree": 1, "disagree": 0}, "mean_difference": 24.0, "mean_absolute_difference_as_percent_of_the_mean_size": 20.7, "mean_absolute_difference_in_changes_between_members_as_percent_of_their_mean_size": 21.3}}}, {"quantity": "the principal hyperfine coupling of ⁹¹Zr, for the shell and along the axis where it's largest in HSE06, in MHz", "methods_and_checks": ["These are calculated by DFT in VASP, in HSE06, a dielectric-dependent PBE0, r²SCAN and PBEsol, all at HSE06's static structure, with no spin–orbit coupling. Even in the hybrids, a small isotropic part can be off by tens of per cent or more for that reason, as each record's tests on radicals show. Each cell has one k-point. For the same spin density a coupling goes as 1/S. Against measured couplings, HSE06's median error in size was 7% for nuclei other than transition-metal guests' own, which passed our check, and 39% for those, which missed it: d³ and d⁵ ions were too small, and the d⁷ and d⁸ ions of Co, Ni and Cu too large."], "members": [{"member": "C_O, S = 1/2", "note": "on site 4 of O's 4 kinds (2 Hf and 2 Zr at a mean 2.19 Å in the crystal); a small coupling of Zr is rough", "HSE06": -14.8, "DD-PBE0": -14.6, "PBEsol": -13.4}, {"member": "S_O, S = 1/2", "note": "on site 2 of O's 4 kinds (2 Hf and 1 Zr at a mean 2.11 Å in the crystal); a small coupling of Zr is rough; never the lowest charge", "HSE06": -14.0, "DD-PBE0": -13.7, "r²SCAN": -14.5, "PBEsol": -12.4}]}]}